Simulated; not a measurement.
{"formula": "Fr2Zn3I8", "space_group": "Cm", "property": "Bader charges", "method": {"name": "r²SCAN+rVV10, with Bader's analysis of the density", "program": "our DFT code", "known_error": "In our tests on over 100 crystals, our DFT code's and VASP's mean charges of an element differed by 0.01 e in the median, and by about 0.3 e at most, in perchlorates, where our DFT code's match a calculation with all the electrons."}, "notes": ["Sites are numbered by element in the order of the structure's list, and are given only where an element's atoms differ by 0.05 e or more.", "A Bader charge is not an oxidation state: in a salt it's usually smaller, and in an alloy it also counts how the atoms share the space.", "Our own script averages the atoms' charges, and gives any maximum of the density on a bond between two like atoms of a non-metal or metalloid to those atoms.", "The values leave out spin–orbit coupling.", "The remaining notes are on the crystal's structure and ground state.", "Nearly all the compounds of Fr from which the hull is built are copies of like elements' compounds, so a missing competing phase is likelier than usual.", "The gap of a halide in r²SCAN+rVV10 is typically 25 to 35% too narrow, by our tests.", "With spin–orbit coupling a gap in r²SCAN+rVV10 is usually too narrow, so it needn't be nearer the real one than the gap without."], "caution": "The crystal's structure or ground state is in some doubt; see the notes after the results.", "structure": {"cell": {"a": 7.139, "b": 21.296, "c": 7.296, "beta": 107.18}, "sites": [["Fr", "4b", 0, 0.1111, 0], ["Zn", "2a", 0.3695, 0, 0.6409], ["Zn", "4b", 0.383, 0.197, 0.6413], ["I", "2a", 0.5214, 0, 1.0039], ["I", "2a", 0.9949, 0, 0.5175], ["I", "4b", 0.4981, 0.099, 0.4836], ["I", "4b", 0.4965, 0.3004, 0.4984], ["I", "4b", 0.5028, 0.1987, 1.0038]], "relaxed_in": "r²SCAN+rVV10", "starting_structure": "a guess, made by putting other elements into another crystal's structure, with its cell estimated from like compounds, by learned potentials and a fit to DFT's volumes"}, "values": {"mean_charges_e": {"Fr": 0.85, "Zn": 0.79, "I": -0.51}, "charges_of_unlike_sites_e": {"I1": -0.57, "I2": -0.57, "I3": -0.46, "I4": -0.47, "I5": -0.54}, "mean_basin_volumes_Å3": {"Fr": 46.7, "Zn": 15.5, "I": 48.7}}, "ground_state": {"method": "r²SCAN+rVV10", "program": "our DFT code", "energy_above_hull_meV_per_atom": 1, "magnetic_order": "none"}, "notes_on_the_results": {"notes": ["The remaining notes are on the crystal's structure and ground state.", "The crystal's relaxation moved far from the starting structure."]}, "run_times": {"this_property": ["Our DFT code, r²SCAN+rVV10 single point with Bader charges (13 atoms, 80 k-points): 71 s on 16 vCPUs (Intel Xeon)."]}}